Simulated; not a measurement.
{"material": "amorphous Al₅₂Si₂₆Ta₁₅Ti₇ oxide", "family": "silicate, aluminate and oxynitride glasses", "design": {"Al": 52, "Mg": 0, "Sr": 0, "La": 0, "Y": 0, "Sc": 0, "Ta": 15, "Ti": 7, "nitrogen": 0}, "nominal_atomic_percent": {"Al": 18.47, "Si": 9.24, "Ta": 5.33, "Ti": 2.49, "O": 64.48}, "method": "One small cell of this glass, which a learned potential quenched from the melt. r²SCAN in the DFT code relaxed the atoms without spin, in a cell whose volume the potential had set, and HSE06 was run on the result. A gap lies between a cell's highest filled and lowest empty levels at Γ, so tail and defect states count. The formation energy is from the elements' crystals and O₂ and N₂ molecules, with no correction. The quench is many orders of magnitude faster than any real melt's, and the glass has no hydrogen or pores, so a deposited film may be denser or lighter. This composition may crystallise or unmix when it is really melted.", "check_against_measurements": "None of these values has been checked against measurements.", "atoms_in_the_cell": {"Al": 14, "O": 49, "Si": 7, "Ta": 4, "Ti": 2}, "shows_crystalline_order": false, "formation_energy_ev_per_atom": -3.021, "r2scan_gap_ev": 3.303, "hse06_gap_ev": 4.71, "relaxation": {"converged": true, "steps": 8, "energy_change_ev": -0.176, "largest_force_left_ev_per_angstrom": 0.046}, "structure_from_the_learned_potential": {"cubic_cell_side_angstrom": 10.108, "positions_angstrom": {"Al": [[3.791, 4.783, 4.461], [6.023, 4.927, 6.648], [0.906, 7.677, 7.644], [2.837, 4.441, 1.342], [8.808, 6.188, 8.249], [8.696, 3.564, 3.287], [4.851, 0.464, 9.783], [7.822, 0.72, 5.035], [5.228, 10.019, 6.26], [6.091, 3.116, 3.863], [7.323, 5.106, 1.409], [2.535, 2.832, 9.27], [4.858, 5.297, 9.207], [0.793, 7.106, 0.671]], "O": [[7.622, 7.074, 9.255], [10.091, 2.477, 3.111], [4.193, 8.617, 6.607], [7.092, 6.813, 1.901], [5.99, 9.142, 0.369], [0.184, 7.213, 9.153], [5.462, 4.216, 5.119], [4.052, 0.225, 1.324], [9.319, 4.793, 9.121], [7.608, 2.32, 4.343], [9.646, 6.961, 6.751], [9.085, 4.856, 4.441], [9.51, 7.983, 1.409], [3.711, 6.322, 5.255], [3.284, 1.212, 9.054], [8.245, 9.862, 9.267], [6.684, 6.788, 4.914], [7.677, 5.463, 6.926], [3.001, 2.659, 1.361], [4.905, 8.144, 2.791], [1.318, 9.376, 7.617], [8.862, 7.648, 3.979], [8.966, 4.284, 1.473], [2.673, 1.006, 3.363], [8.234, 0.681, 6.701], [2.288, 7.823, 1.147], [6.987, 4.138, 2.794], [0.766, 9.452, 2.805], [2.428, 6.902, 7.49], [3.582, 5.003, 2.768], [5.618, 1.999, 10.099], [5.593, 3.807, 7.989], [1.173, 5.329, 0.955], [2.944, 3.389, 5.048], [0.918, 2.992, 10.009], [4.713, 6.629, 0.24], [3.45, 4.369, 9.737], [1.272, 1.449, 5.616], [7.694, 2.302, 8.693], [7.774, 9.274, 2.395], [6.367, 9.731, 4.92], [3.745, 1.006, 6.35], [2.301, 2.984, 7.54], [5.016, 2.053, 3.085], [6.438, 4.535, 10.091], [5.968, 0.316, 7.889], [9.209, 0.026, 4.24], [3.863, 9.001, 9.237], [4.952, 6.136, 7.539]], "Si": [[7.581, 0.757, 8.143], [3.747, 1.535, 2.265], [2.606, 2.295, 6.147], [6.386, 3.088, 9.237], [3.794, 6.997, 6.686], [0.022, 4.253, 0.267], [9.358, 8.859, 2.965]], "Ta": [[7.741, 8.459, 0.352], [6.618, 7.951, 3.456], [0.849, 1.025, 3.824], [4.083, 8.197, 0.985]], "Ti": [[2.981, 9.883, 7.87], [8.539, 6.269, 5.329]]}}, "structure_relaxed_by_dft": {"cubic_cell_side_angstrom": 10.108, "positions_angstrom": {"Al": [[3.741, 4.784, 4.466], [6.001, 4.904, 6.653], [0.896, 7.701, 7.667], [2.832, 4.441, 1.336], [8.803, 6.181, 8.226], [8.684, 3.57, 3.309], [4.894, 0.451, 9.787], [7.827, 0.733, 5.039], [5.214, 10.008, 6.254], [6.072, 3.126, 3.869], [7.313, 5.106, 1.42], [2.51, 2.794, 9.295], [4.836, 5.259, 9.194], [0.794, 7.113, 0.683]], "O": [[7.631, 7.058, 9.264], [10.099, 2.51, 3.151], [4.195, 8.609, 6.619], [7.11, 6.827, 1.873], [6.033, 9.107, 0.358], [0.16, 7.264, 9.173], [5.422, 4.212, 5.126], [4.082, 0.214, 1.322], [9.329, 4.803, 9.109], [7.591, 2.345, 4.372], [9.653, 6.96, 6.758], [9.087, 4.898, 4.441], [9.508, 7.963, 1.443], [3.661, 6.328, 5.26], [3.316, 1.19, 9.058], [8.261, 9.874, 9.247], [6.689, 6.745, 4.804], [7.648, 5.488, 6.891], [3.037, 2.658, 1.308], [4.903, 8.109, 2.786], [1.337, 9.409, 7.675], [8.844, 7.692, 3.996], [8.954, 4.279, 1.469], [2.641, 1.05, 3.307], [8.281, 0.672, 6.695], [2.324, 7.797, 1.117], [6.983, 4.162, 2.822], [0.775, 9.451, 2.821], [2.422, 6.934, 7.526], [3.567, 4.996, 2.767], [5.662, 1.982, 0.013], [5.578, 3.795, 8.013], [1.151, 5.339, 0.956], [2.908, 3.375, 5.05], [0.9, 2.985, 10.046], [4.718, 6.59, 0.256], [3.402, 4.378, 9.716], [1.287, 1.388, 5.633], [7.71, 2.317, 8.656], [7.79, 9.294, 2.37], [6.379, 9.743, 4.927], [3.752, 1.001, 6.364], [2.269, 2.937, 7.561], [5.001, 2.057, 3.094], [6.433, 4.51, 10.106], [5.985, 0.34, 7.884], [9.196, 0.071, 4.204], [3.908, 8.969, 9.248], [4.92, 6.109, 7.529]], "Si": [[7.602, 0.771, 8.113], [3.753, 1.539, 2.236], [2.593, 2.281, 6.16], [6.404, 3.073, 9.245], [3.771, 6.999, 6.69], [0.015, 4.258, 0.267], [9.361, 8.892, 2.979]], "Ta": [[7.793, 8.467, 0.32], [6.639, 7.968, 3.412], [0.859, 1.043, 3.837], [4.106, 8.17, 0.966]], "Ti": [[2.992, 9.877, 7.905], [8.54, 6.292, 5.309]]}}, "run_times": ["a learned potential's quench at 7 K/ps in LAMMPS, 4 melts to a run, 4 runs (397 to 403 atoms): 2,695 to 2,879 s each on 4 vCPUs (Intel Xeon).", "a learned potential's quench of 6 small cells in LAMMPS (76 atoms): 189 s on 4 vCPUs (AMD EPYC).", "r²SCAN relaxation, 6 runs (76 to 82 atoms): 29 to 122 s each on 16 vCPUs (AMD EPYC, Intel Xeon).", "r²SCAN single point, 6 runs (76 to 82 atoms): 7 to 14 s each on 16 vCPUs (AMD EPYC, Intel Xeon).", "HSE06 single point, 6 runs (76 to 82 atoms): 14 to 43 s each on 16 vCPUs (AMD EPYC, Intel Xeon)."]}